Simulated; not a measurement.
{"formula": "LaPtP", "space_group": "P6_3/mmc", "property": "Bader charges", "method": {"name": "r²SCAN, with Bader's analysis of the density", "program": "our DFT code", "known_error": "In our tests on over 100 crystals, our DFT code's and VASP's mean charges of an element differed by 0.01 e in the median, and by about 0.3 e at most, in perchlorates, where our DFT code's match a calculation with all the electrons."}, "notes": ["A Bader charge is not an oxidation state: in a salt it's usually smaller, and in an alloy it also counts how the atoms share the space.", "Our own script averages the atoms' charges, and gives any maximum of the density on a bond between two like atoms of a non-metal or metalloid to those atoms.", "Electrons between the atoms, as in an electride, count as an atom's unless the density has a maximum there.", "The values leave out spin–orbit coupling."], "structure": {"cell": {"a": 4.236, "c": 16.38}, "sites": [["La", "2a", 0, 0, 0], ["La", "2b", 0, 0, 0.25], ["Pt", "4f", "1/3", "2/3", 0.1264], ["P", "4f", "1/3", "2/3", 0.6235]], "relaxed_in": "r²SCAN", "starting_structure": "a guess, made by putting other elements into another crystal's structure, and relaxing or resizing it with learned potentials"}, "values": {"mean_charges_e": {"La": 1.7, "Pt": -0.94, "P": -0.76}, "mean_basin_volumes_Å3": {"La": 20.3, "Pt": 23.3, "P": 20.0}}, "ground_state": {"method": "r²SCAN", "program": "our DFT code", "energy_above_hull_meV_per_atom": 0, "magnetic_order": "none"}, "run_times": {"this_property": ["Our DFT code, r²SCAN single point with Bader charges (12 atoms, 432 k-points): 47 s on 4 vCPUs (Intel Xeon)."]}}